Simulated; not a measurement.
{"formula": "AuAsTeO6", "space_group": "P-31c", "property": "band gap", "method": {"name": "HSE06, without phonons or spin–orbit coupling, but for the values that name the coupling", "program": "dft"}, "notes": ["The change that spin–orbit coupling makes to the gap is from HSE06 made self-consistent with it.", "In our tests on 16 gaps under 4 eV, HSE06 with the coupling was 0.2 eV narrower than measured on average, and it can be 1 eV narrower in an ionic crystal."], "caution": "The crystal's structure or ground state is in some doubt; see the notes after the results.", "values": {"band_gap_eV": 0.73, "gap_type": "direct", "valence_top_at": "Γ", "conduction_bottom_at": "Γ", "least_direct_gap_eV": 0.73, "band_gap_with_spin_orbit_eV": 0.48, "least_direct_gap_with_spin_orbit_eV": 0.48}, "structure": {"cell": {"a": 5.04, "c": 10.705}, "sites": [["Au", "2b", 0, 0, 0], ["As", "2c", "1/3", "2/3", 0.25], ["Te", "2d", "2/3", "1/3", 0.25], ["O", "12i", 0.0136, 0.3844, 0.1513]], "relaxed_in": "r²SCAN", "starting_structure": "a guess, made by putting other elements into a known structure and scaling its cell"}, "ground_state": {"method": "r²SCAN", "program": "dft", "energy_above_hull_meV_per_atom": 132, "band_gap_eV": 0.0, "band_gap_with_spin_orbit_eV": 0.0, "magnetic_order": "none"}, "notes_on_the_results": {"notes": ["The structure was relaxed as a metal's, since r²SCAN leaves it no gap.", "The remaining notes are on the crystal's structure and ground state.", "The ground state's bands, in r²SCAN, touch or overlap only slightly, and that functional can close a real gap.", "Spin–orbit coupling takes the ground state's density of states at the Fermi level from 0.08 to 0.11 per eV per atom."], "on_the_method": {"known_error": "In our tests on 27 semiconductors to which it gave under 1 eV, HSE06 missed the measured gap by 0.2 eV on average."}}, "run_times": {"this_property": ["HSE06 single point with band energies, 2 runs (18 atoms, 75 k-points): 41 s (bands at 3 k-points) and 45 s (bands at 10 k-points) on 16 vCPUs (AMD EPYC).", "HSE06+SOC single point with band energies, 2 runs (18 atoms, 75 k-points): 4.1 min (bands at 2 k-points) and 4.1 min (bands at 3 k-points) on 32 vCPUs (AMD EPYC).", "Together these used 4.8 vCPU-hours."]}}